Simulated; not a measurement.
{"series": "Core-level shifts of the host's atoms around a guest on a site of Si next to N on a site of Si in silicon", "what_changes": "the guest and the charge, and with them at times the shape or the kind of site", "about": "These values are gathered from the members' own records, and the series may have further members that aren't given here. A pair of members is compared in the methods that have both. The methods disagree on it if two put it in opposite orders, each by more than any stated margin, and it's otherwise too close to tell if one is within that margin. Signs are counted likewise. A percentage is null where the mean size is within the margin. Agreement between methods doesn't show that they're right.", "quantities": [{"quantity": "the Si 2p shift of the defect's own Si, or else of the one whose bonds it changes most, or if our count of bonds finds none, of the one within 5.5 Å that has the largest initial-state shift, against its own site in the perfect crystal (or, if it's on none, the mean of the sites), in eV", "methods_and_checks": ["Each is a ΔSCF shift in VASP, with a whole core hole, on r²SCAN's structure in a cell of 216 sites, and is positive for a higher binding energy. A small v is a vacancy. This method missed its lab check: r²SCAN's shifts of hosts' atoms were a mean 56% off those measured for the same bonds at surfaces, at interfaces and in films, mostly too large at charged defects and too small at neutral ones, and its shifts of guests were 89% off. That of Si–H in silicon had the wrong sign, and no metal's line was checked. In our tests on a few gas molecules, the frozen core of this PAW file for Si made Si 2p shifts about 10% larger than all-electron ΔSCF's in PySCF with bonds to F or Cl, and about 20% with bonds to O. With one k-point, atoms that should be alike beside a deep defect in silicon can differ in their places and shifts, and the most shifted of them is the one given. "], "members": [{"member": "Al_Si–N_Si(0)", "note": "The Si is on or near a site of its own, 2.0 Å from the nearest part of the defect, and has 1 N at 1.97 Å and 3 Si at 2.39 to 2.42 Å.", "r²SCAN": 1.19, "HSE06": 1.24, "PBEsol": 1.07}, {"member": "As_Si–N_Si(0)", "note": "The Si is on or near a site of its own, 1.8 Å from the nearest part of the defect, and has 1 N at 1.83 Å and 3 Si at 2.35 to 2.43 Å.", "r²SCAN": 0.93, "HSE06": 0.95, "PBEsol": 0.84}, {"member": "B_Si–N_Si(0)", "note": "The Si is on or near a site of its own, 1.8 Å from the nearest part of the defect, and has 1 N at 1.84 Å and 3 Si at 2.37 to 2.43 Å.", "r²SCAN": 0.96, "HSE06": 0.98, "PBEsol": 0.86}, {"member": "Bi_Si–N_Si(0)", "note": "The Si is on or near a site of its own, 1.8 Å from the nearest part of the defect, and has 1 N at 1.84 Å and 3 Si at 2.34 to 2.44 Å.", "r²SCAN": 0.95, "HSE06": 0.97, "PBEsol": 0.86}, {"member": "C_Si–N_Si(-1)", "note": "The Si is on or near a site of its own, 1.8 Å from the nearest part of the defect, and has 1 N at 1.83 Å and 3 Si at 2.36 to 2.42 Å. Another Si's initial-state shift in r²SCAN is the other way, -0.49 eV against this one's +0.58.", "r²SCAN": 0.66, "HSE06": 0.68, "PBEsol": 0.57}, {"member": "Ga_Si–N_Si(0)", "note": "The Si is on or near a site of its own, 1.9 Å from the nearest part of the defect, and has 1 N at 1.87 Å and 3 Si at 2.38 to 2.43 Å.", "r²SCAN": 1.06, "HSE06": 1.09, "PBEsol": 0.96}, {"member": "Ge_Si–N_Si(+1)", "note": "The Si is on or near a site of its own, 2.0 Å from the nearest part of the defect, and has 1 N at 1.97 Å and 3 Si at 2.40 to 2.42 Å. With the hole the lowest empty level lies only 0.09 eV in PBEsol above the highest filled one, at this k-point. So some charge may have fallen towards that hole, or another final state may lie close by, and this shift is less sure.", "r²SCAN": 1.39, "HSE06": 1.45, "PBEsol": 1.27}, {"member": "Ge_Si–N_Si(-1)", "note": "The Si is on or near a site of its own, 1.8 Å from the nearest part of the defect, and has 1 N at 1.83 Å and 3 Si at 2.35 to 2.43 Å. Another Si's initial-state shift in r²SCAN is the other way, -0.49 eV against this one's +0.59.", "r²SCAN": 0.65, "HSE06": 0.67, "PBEsol": 0.57}, {"member": "In_Si–N_Si(0)", "note": "The Si is on or near a site of its own, 1.9 Å from the nearest part of the defect, and has 1 N at 1.91 Å and 3 Si at 2.38 to 2.43 Å.", "r²SCAN": 1.13, "HSE06": 1.17, "PBEsol": 1.02}, {"member": "N_Si–N_Si(0)", "note": "The Si is on or near a site of its own, 1.8 Å from the nearest part of the defect, and has 1 N at 1.83 Å and 3 Si at 2.36 to 2.42 Å.", "r²SCAN": 0.91, "HSE06": 0.92, "PBEsol": 0.82}], "agreement": {"margin": 0.1, "all methods": {"on_each_member's_sign": {"agree": 10, "disagree": 0}, "on_each_pair's_order": {"agree": 34, "disagree": 0, "too_close_to_tell": 11}}, "HSE06 against r²SCAN": {"on_each_member's_sign": {"agree": 10, "disagree": 0}, "on_each_pair's_order": {"agree": 35, "disagree": 0, "too_close_to_tell": 10}, "mean_difference": 0.029, "mean_absolute_difference_as_percent_of_the_mean_size": 3.0, "mean_absolute_difference_in_changes_between_members_as_percent_of_their_mean_size": 6.7}, "PBEsol against r²SCAN": {"on_each_member's_sign": {"agree": 10, "disagree": 0}, "on_each_pair's_order": {"agree": 34, "disagree": 0, "too_close_to_tell": 11}, "mean_difference": -0.099, "mean_absolute_difference_as_percent_of_the_mean_size": 10.1, "mean_absolute_difference_in_changes_between_members_as_percent_of_their_mean_size": 6.0}}}]}